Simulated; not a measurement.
{"property": "nucleation of a metal on a surface: a small cluster, flat against heaped", "metal": "Re", "atoms": 5, "substrate": "monolayer WS₂", "series": ["Re clusters on monolayer WS₂, by the number of atoms", "Clusters of 5 atoms on monolayer WS₂, by the metal", "Clusters of 5 Re atoms, by the substrate"], "slab": "It's one free-standing layer. Its cell has 48 atoms.", "method": "Plane-wave PAW DFT, with a dipole correction, a 2×2 k-mesh and 0.03 eV of Gaussian smearing, from which the energies are extrapolated to none. r²SCAN+rVV10 (cutoff 450 eV) chose the structures. PBEsol (420 eV) and rev-vdW-DF2 (420 eV) relaxed those again wherever they give a value, with no wider search. Each of these has its own lattice constant. In the DFT code each final energy had a search for lower electronic states with collinear spins, which doesn't try every magnetic order. There is no spin–orbit, zero-point or thermal term, and no vibrations were calculated. The free atom is in each method's lowest state, which needn't be the real atom's.", "search": "The learned potentials PET-MAD-S v1.6.0 and PET-OMat-S v1.0.0 (with D3) and a third one relaxed 470 random, grown and altered starts, and any that split or came within 4.3 Å of its periodic image was dropped. r²SCAN+rVV10 at 450 eV on a 1×1 k-mesh shifted off Γ began to relax 24 of their low structures, and went on with 4, of which 3 had the full settings. A potential also chose some of the relaxations' steps, but every structure here ends on DFT's own forces (at most 0.06 eV/Å, or 0.08 in the other relaxed methods). PBEsol's values for the flat cluster of 4 are from another structure, which another search had chosen, and which is 0.11 eV lower in that method. rev-vdW-DF2's values for the flat cluster of 4 are from another structure, which another search had chosen, and which is 0.09 eV lower in that method.", "definitions": "A cluster is heaped if an atom sits on top of others, or stands over 1.2 Å above one and clearly further from the slab, so an upright one counts. Any other is called flat, and can be tilted, puckered or even three-dimensional. Either may be a saddle. One under which a bond of the slab has parted counts apart, as reacted. Reactions, alloying and defects weren't searched for. But for their difference, the energies are of the lower of flat and heaped, and a positive binding is a gain.", "known_errors": "This method missed our own marks against measurements. In r²SCAN+rVV10, dimers' binding on metals had a median error of 47% (0.09 eV; always guessing the measured median gives 34%), too strong in 6 of 14, with the right sign in 10 of 11 changes over 0.1 eV. Lone atoms' binding, nearly all on metals, had a median error of 26% (0.53 eV; always guessing the measured median gives 15%), too strong in 21 of 26, with the right sign in 48 of 62 changes over 0.1 eV. Whether the flat cluster of six is the lower gave the observed wetting in 50 of 59 pairs, and wrongly said 'wets' in 9 and 'does not wet' in 0, while guessing that metals alone are wetted gets 50. No nitride, silica or passivated face was among these. A search of twice the effort from another seed, on 25 random pairs of this sort, ended over 0.1 eV lower for 8 of 129 structures and as much higher for 1 (by at most 1.2 eV, or 11% of that one's binding against free atoms). It found 6 forms that the first hadn't, and missed 3. With a denser mesh (and a metal one layer thicker) or a wider sheet, the binding per atom of 12 clusters of four against free atoms moved by at most 0.09 eV (2%). Heaped less flat moved by at most 0.11 eV (10% of its mean size), but for one case whose new search missed the lowest heap, by 2.0 eV.", "doubts": ["Some of these results are doubtful; see the notes after them."], "energies_eV": {"heaped less flat, for the whole cluster (positive if flat is lower)": {"r²SCAN+rVV10": -2.24, "PBEsol": -2.67, "rev-vdW-DF2": -2.08}, "binding per atom, against lone adatoms": {"r²SCAN+rVV10": 3.2, "PBEsol": 3.3, "rev-vdW-DF2": 3.33}, "binding of the last atom, against a lone adatom": {"r²SCAN+rVV10": 4.17, "PBEsol": 4.24, "rev-vdW-DF2": 4.43}, "energy per atom over the bulk metal": {"r²SCAN+rVV10": 3.62, "PBEsol": 3.46, "rev-vdW-DF2": 3.39}, "binding per atom, against free atoms": {"r²SCAN+rVV10": 4.34, "PBEsol": 5.32, "rev-vdW-DF2": 4.69}, "binding against two clusters, of 3 and 2 atoms": {"r²SCAN+rVV10": 5.34, "PBEsol": 5.79, "rev-vdW-DF2": 5.34}}, "agreement_on_the_sign": {"heaped less flat, for the whole cluster (positive if flat is lower)": "all 3 methods agree", "binding per atom, against lone adatoms": "all 3 methods agree"}, "structures_in_r²SCAN+rVV10": {"surface_cell_ang": [[12.68, 0.0], [6.34, 10.98]], "flat": {"shape": "planar", "raised_atoms": 0, "distances_between_neighbours_ang": [2.23, 2.23, 2.4, 2.4, 2.43, 2.43, 2.92], "each_atom's_nearest_in_the_slab_ang": ["S 2.29", "S 2.29", "S 2.39", "S 2.30", "S 2.39"], "heights_over_the_clean_slab's_highest_atom_but_H_ang": [2.26, 2.18, 2.31, 2.26, 2.31], "largest_move_of_a_slab_atom_but_H_ang": 0.09, "bader_charge_e": 1.03, "atoms'_Hirshfeld_moments_muB": [-0.1, -0.1, 0.7, 0.0, 0.6], "moment_of_the_cell_muB": 1.0, "highest_filled_and_lowest_empty_level_on_the_mesh_from_the_vacuum_eV": [-4.78, -4.4], "binding_within_the_cluster_lifted_off_and_frozen_eV": 15.0, "binding_of_that_frozen_cluster_to_the_slab_eV": 4.46, "distance_to_its_periodic_image_ang": 7.9, "atoms_from_its_middle_ang": ["Re -1.46 -1.20 0.00", "Re 0.00 0.74 -0.08", "Re -2.39 0.83 0.04", "Re 1.46 -1.19 0.00", "Re 2.39 0.82 0.04"], "nearest_slab_atoms_ang": ["S 0.00 1.06 -2.35", "S -1.62 -1.72 -2.23", "S 1.62 -1.72 -2.23", "S 3.16 1.04 -2.21", "S -3.16 1.04 -2.22"]}, "heaped": {"shape": "three-dimensional", "raised_atoms": 2, "distances_between_neighbours_ang": [2.24, 2.32, 2.32, 2.57, 2.57, 2.65, 2.65, 2.72], "each_atom's_nearest_in_the_slab_ang": ["S 3.85", "S 3.85", "S 2.25, S 2.40, S 2.41", "S 2.26, S 2.36, S 2.45", "S 2.26, S 2.36, S 2.45"], "heights_over_the_clean_slab's_highest_atom_but_H_ang": [3.42, 3.42, 1.4, 1.41, 1.41], "largest_move_of_a_slab_atom_but_H_ang": 0.24, "bader_charge_e": 1.37, "atoms'_Hirshfeld_moments_muB": [0.2, 0.2, 0.1, 0.1, 0.1], "moment_of_the_cell_muB": 1.0, "highest_filled_and_lowest_empty_level_on_the_mesh_from_the_vacuum_eV": [-3.71, -3.46], "binding_within_the_cluster_lifted_off_and_frozen_eV": 15.68, "binding_of_that_frozen_cluster_to_the_slab_eV": 6.03, "distance_to_its_periodic_image_ang": 10.0, "atoms_from_its_middle_ang": ["Re -1.12 0.22 1.21", "Re 1.12 0.23 1.21", "Re 0.00 1.37 -0.81", "Re 1.36 -0.91 -0.80", "Re -1.36 -0.91 -0.80"], "nearest_slab_atoms_ang": ["S 0.00 -0.17 -2.45", "S -3.15 -0.20 -2.17", "S 3.15 -0.20 -2.17", "S 1.58 2.58 -2.15", "S -1.58 2.58 -2.15", "S 1.58 -2.93 -2.17", "S -1.59 -2.93 -2.17", "W 0.00 1.69 -3.85", "W 1.60 -1.14 -3.87", "W -1.61 -1.14 -3.87"]}}, "lone_adatom": {"binding_against_the_free_atom_eV": {"r²SCAN+rVV10": 1.14, "PBEsol": 2.02, "rev-vdW-DF2": 1.36}, "in_r²SCAN+rVV10": {"each_atom's_nearest_in_the_slab_ang": ["S 2.23, S 2.23, S 2.23"], "heights_over_the_clean_slab's_highest_atom_but_H_ang": [1.25], "largest_move_of_a_slab_atom_but_H_ang": 0.06, "bader_charge_e": 0.58, "atoms'_Hirshfeld_moments_muB": [1.8], "moment_of_the_cell_muB": 3.0, "highest_filled_and_lowest_empty_level_on_the_mesh_from_the_vacuum_eV": [-4.87, -4.18]}}, "free_atom's_unpaired_electrons": {"r²SCAN+rVV10": 5.0, "PBEsol": 5.0, "rev-vdW-DF2": 5.0, "HSE06+D3(BJ)": 5.0}, "bulk_metal_cohesive_energy_eV": {"r²SCAN+rVV10": 7.96, "PBEsol": 8.79, "rev-vdW-DF2": 8.08}, "clean_slab_in_r²SCAN+rVV10": {"band_edges_from_the_vacuum_on_a_3x3_mesh_through_Gamma_eV": [-5.95, -3.98]}, "other_runs": "Those of the lone adatom, the clean slab and the other references are in this pair's record of two atoms, and each smaller cluster's in its own.", "notes_on_the_results": {"doubts": ["The lone adatom is only metastable. A separate search found one that stretches or opens a bond of the surface, and is more strongly bound by 1.65 eV in PBEsol (45% of its binding), 1.93 eV in rev-vdW-DF2 (59% of its binding) and 1.87 eV in r²SCAN+rVV10 (62% of its binding).", "With 2, 3 and 4 Re a reacted structure lies lower in r²SCAN+rVV10, so the intact ones that the energies use are only metastable."]}, "run_times": ["relaxations with a learned potential, and not DFT, 5 runs (53 atoms): 1 to 15 s each on one shared H100.", "search for a cluster's structures on the learned potential PET-MAD-S v1.6.0 (53 atoms): 340 s on 8 vCPUs (AMD EPYC).", "search for a cluster's structures on the learned potential PET-OMat-S v1.0.0 (53 atoms): 252 s on 8 vCPUs (AMD EPYC).", "r²SCAN+rVV10 points of a first look at a cluster, in the DFT code, 14 runs (53 atoms): 172 to 1,418 s each on 8 vCPUs (AMD EPYC, Intel Xeon).", "r²SCAN+rVV10 points of a first look at a cluster (first steps chosen on PET-MAD-S v1.6.0, corrected to them), in the DFT code, 5 runs (53 atoms): 195 to 720 s each on 8 vCPUs (AMD EPYC, Intel Xeon).", "r²SCAN+rVV10 points of a first look at a cluster (first steps chosen on PET-OMat-S v1.0.0, corrected to them), in the DFT code, 5 runs (53 atoms): 151 to 1,019 s each on 8 vCPUs (AMD EPYC, Intel Xeon).", "r²SCAN+rVV10 points that relax a cluster (first steps chosen on PET-MAD-S v1.6.0, corrected to them), in the DFT code, 2 runs (53 atoms): 355 to 509 s each on 8 vCPUs (Intel Xeon).", "r²SCAN+rVV10 points that relax a cluster, in the DFT code, 2 runs (53 atoms): 285 to 543 s each on 8 vCPUs (Intel Xeon).", "r²SCAN+rVV10 points that relax a cluster, with the search for lower states, in the DFT code, 2 runs (53 atoms): 261 to 873 s each on 16 vCPUs (AMD EPYC, Intel Xeon).", "r²SCAN+rVV10 points that relax a cluster, with the search for lower states (first steps chosen on PET-MAD-S v1.6.0, corrected to them), in the DFT code (53 atoms): 524 s on 16 vCPUs (Intel Xeon).", "PBEsol points that relax a cluster, with the search for lower states, in the DFT code (53 atoms): 175 s on 16 vCPUs (AMD EPYC).", "rev-vdW-DF2 points that relax a cluster, with the search for lower states, in the DFT code (53 atoms): 254 s on 16 vCPUs (AMD EPYC).", "r²SCAN+rVV10 single points of a cluster lifted off its slab, with the search for lower states, in the DFT code, 2 runs (5 atoms): 401 to 444 s each on 8 vCPUs (AMD EPYC 9755).", "PBEsol points that relax a cluster, with the search for lower states (first steps chosen on PET-MAD-S v1.6.0, corrected to them), in the DFT code (53 atoms): 189 s on 16 vCPUs (AMD EPYC).", "rev-vdW-DF2 points that relax a cluster, with the search for lower states (first steps chosen on PET-MAD-S v1.6.0, corrected to them), in the DFT code (53 atoms): 941 s on 16 vCPUs (Intel Xeon)."]}